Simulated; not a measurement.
{"formula": "CaY2PdO6", "space_group": "P2_1/c", "property": "lattice thermal conductivity", "of": {"temperature_K": 300}, "method": {"name": "harmonic phonons by finite displacements in r²SCAN", "program": "Our DFT code for the forces and phonopy 4.13 for the interpolation, with our own scripts for the force constants and sums", "known_error": "In our tests of r²SCAN, 11 of 136 crystals with a measured structure had an imaginary mode, and in 7 crystals whose lowest mode was at 20i to 73i cm⁻¹, VASP's lay within 9 cm⁻¹ of it."}, "notes": ["Wavevectors q are in the reciprocal axes of the conventional cell.", "The remaining notes are on the crystal's structure and ground state.", "In our tests on compounds of Rh, Ir, Pd, Pt or Au with oxygen or a halogen, the gap in r²SCAN was typically 30 to 50% narrower than HSE06's, which may itself be too wide."], "caution": "Some of these results are doubtful; see the notes after them.", "structure": {"cell": {"a": 5.441, "b": 5.82, "c": 9.636, "beta": 124.69}, "sites": [["Y", "4e", 0.2643, 0.066, 0.7421], ["Ca", "2a", 0, 0, 0], ["Pd", "2d", 0.5, 0, 0.5], ["O", "4e", 0.1309, 0.0724, 0.2698], ["O", "4e", 0.2554, 0.6765, 0.0567], ["O", "4e", 0.4132, 0.2121, 0.0826]], "relaxed_in": "r²SCAN", "starting_structure": "a guess, made by putting other elements into a known structure and scaling its cell"}, "values": {"conductivity_W_per_m_K": null}, "ground_state": {"method": "r²SCAN", "program": "our DFT code", "energy_above_hull_meV_per_atom": 62, "magnetic_order": "none"}, "notes_on_the_results": {"notes": ["No conductivity was calculated, since the Boltzmann equation needs every phonon to be real.", "There are imaginary modes at 1 of the 8 wavevectors that were calculated. The lowest calculated mode is 70i cm⁻¹ at q = (1/2, 0, 0). It has 59% of its kinetic energy on O, 29% on Y and 12% on Ca. O moves furthest. So the crystal would distort at 0 K, unless zero-point motion prevents it. Heat can make such a structure stable, which harmonic phonons can't show.", "The remaining notes are on the crystal's structure and ground state.", "The crystal's relaxation moved far from the starting structure."]}, "run_times": {"this_property": ["Our DFT code, r²SCAN single point (20 atoms, 96 k-points): 42 s on 4 vCPUs (Intel Xeon).", "Our DFT code, r²SCAN single point, 144 runs: from 9 s (20 atoms, 96 k-points) to 98 s (40 atoms, 48 k-points) on 16 vCPUs, summing to 66 min.", "Our DFT code, r²SCAN DFPT permittivity and Born charges with their ground state (20 atoms, 60 k-points, further k-points of its own for the field's response): 30 s on 16 vCPUs (Intel Xeon).", "phonopy, phonon spectrum and thermal properties from given force constants (20 atoms): 7 s on 4 vCPUs (AMD EPYC).", "phonopy, phonon density of states from given force constants (20 atoms): 3 s on 4 vCPUs (AMD EPYC).", "Together these used 18 vCPU-hours."]}}